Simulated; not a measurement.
{"material": "perovskite SrTiO₃ with 2 Ca for Sr in 8 formula units, with its cations in a quasi-random order, stress-free", "wanted": "its energy against competing phases", "series": ["perovskite SrTiO₃ with 2 M for Sr in 8 formula units, with its cations in a quasi-random order, stress-free: M changes", "perovskite SrTiO₃ with n times 1 Ca for Sr, with its cations in a quasi-random order, stress-free: the share changes", "perovskite ATiO₃ with 2 Ca for A in 8 formula units, with its cations in a quasi-random order, stress-free: A changes", "perovskite SrMO₃ with 2 Ca for Sr in 8 formula units, with its cations in a quasi-random order, stress-free: M changes"], "method": "Plane-wave PAW DFT in VASP 6.6.1 (a patched build, r10), at 0 K and without spin, in a neutral periodic cell, Sr₆Ca₂Ti₈O₂₄. It has a cutoff of 600 eV, mostly the GW potentials, a correction for Pulay stress, and 8 k-points, moved a quarter of a step off Γ. Its cations' order is the one in that cell whose pair correlations are nearest to a random alloy's. The learned potential PET-MAD searched for distortions from 34 shaken starts, and PBEsol relaxed its lowest 3 minima and went on from the lowest. As the cell repeats, its added Ca atoms form endless rows of sites under 4 Å apart. Each functional relaxed the atoms and the lattice itself, and went on downhill wherever a vibration at Γ was unstable, alone or with a strain, whose stiffness was taken from the learned potential. So only distortions with this cell's period were tried. Each other phase has its own search and relaxations, in a cell and on a k-mesh of its own. HSE06's energies are for the r²SCAN+rVV10 structures, as PBEsol's on a fine k-mesh plus the hybrid's change from it on a coarse one.", "definitions": "A formula unit is that of the undoped host, SrTiO₃, with its share of any added or missing atoms. Energies have no zero-point or thermal part, and no surfaces. A cell's framework is the bonds of the cations on Ti's sites, up to 1.3 times each one's mean length. The cell counts as its phase while it keeps most of the ideal framework's bonds, gains few others, and keeps roughly its shape, so it may be tilted, distorted, or rebuilt around a dopant. Coordinations are Hoppe's effective ones. Other compounds of these elements, which weren't tried, may lie lower.", "known_errors": ["These energies have no check against measurements for such oxides.", "In four cases, finer k-meshes moved these energies by up to 1.5 meV per formula unit (6% of that difference), and HSE06's by up to 4 meV (1% of that one).", "A doped cell is one arrangement, and not an average over them. So the arrangement, and the cell's shape, can decide the sign of a change, and of a trend with the share.", "The learned potential slightly favours polar forms. Of the first 135 cells that were searched again from another seed, two ended lower, by 1 and 4 meV per formula unit. "], "a_formula_unit_could_split_into": {"perovskite SrTiO₃": 0.75, "perovskite CaTiO₃": 0.25}, "its energy over the compounds into which it could split, in meV per formula unit": {"r²SCAN+rVV10": 54.9, "PBEsol": 46.9, "LDA": 55.1, "HSE06": 49.8, "methods_agree_on_the_sign": "yes"}, "each_phase_in_r²SCAN+rVV10": {"perovskite": {"space_group": "Pmm2", "a_b_c_A": [3.872, 3.868, 3.902], "volume_per_formula_unit_A3": 58.45, "mean_bond_A_and_coordination": {"Ca": [2.587, 9.1], "Sr": [2.698, 10.7], "Ti": [1.947, 5.8]}, "framework's_bonds": {"ideal": 48, "lost": 0, "new": 0}, "largest_shift_from_an_ideal_site_A": 0.32, "HSE06_gap_eV": 3.62}, "perovskite SrTiO₃": {"space_group": "Cc", "a_b_c_A": [3.899, 3.899, 3.894], "volume_per_formula_unit_A3": 59.2, "mean_bond_A_and_coordination": {"Sr": [2.743, 11.7], "Ti": [1.949, 5.9]}, "framework's_bonds": {"ideal": 24, "lost": 0, "new": 0}, "largest_shift_from_an_ideal_site_A": 0.13, "HSE06_gap_eV": 3.49}, "perovskite CaTiO₃": {"space_group": "Pnma", "a_b_c_A": [3.813, 3.813, 3.802], "volume_per_formula_unit_A3": 55.25, "mean_bond_A_and_coordination": {"Ca": [2.462, 7.7], "Ti": [1.953, 6.0]}, "framework's_bonds": {"ideal": 24, "lost": 0, "new": 0}, "largest_shift_from_an_ideal_site_A": 0.44, "HSE06_gap_eV": 3.97}}, "run_times": ["a search with the learned potential PET-MAD, 3 runs (20 to 40 atoms): 93 to 250 s each on 16 vCPUs (AMD EPYC).", "PBEsol relaxation in VASP, 4 runs (40 atoms): 329 to 905 s each on 32 vCPUs (AMD EPYC).", "PBEsol forces on displaced atoms in VASP, 5 runs (40 atoms): 1,437 to 1,704 s each on 32 vCPUs (AMD EPYC).", "r²SCAN+rVV10 relaxation in VASP, 2 runs (40 atoms): 787 to 1,473 s each on 32 vCPUs (AMD EPYC).", "PBEsol permittivity and Born charges by perturbation theory in VASP, 2 runs (40 atoms): 2,251 to 3,094 s each on 32 vCPUs (AMD EPYC, Intel Xeon).", "r²SCAN+rVV10 forces on displaced atoms in VASP, 4 runs (40 atoms): 1,087 to 1,432 s each on 32 vCPUs (AMD EPYC).", "r²SCAN+rVV10 relaxation under constant forces in VASP, 2 runs (40 atoms): 908 to 1,282 s each on 32 vCPUs (AMD EPYC, Intel Xeon).", "r²SCAN+rVV10 levels on a fine mesh in VASP (40 atoms): 1,090 s on 32 vCPUs (AMD EPYC).", "PBEsol relaxation under constant forces in VASP (40 atoms): 853 s on 32 vCPUs (AMD EPYC).", "PBEsol levels on a fine mesh in VASP, 2 runs (40 atoms): 427 to 461 s each on 32 vCPUs (AMD EPYC, Intel Xeon).", "LDA relaxation in VASP (40 atoms): 737 s on 32 vCPUs (AMD EPYC).", "LDA forces on displaced atoms in VASP, 2 runs (40 atoms): 423 to 808 s each on 32 vCPUs (AMD EPYC, Intel Xeon).", "LDA permittivity and Born charges by perturbation theory in VASP (40 atoms): 1,779 s on 32 vCPUs (AMD EPYC).", "LDA relaxation under constant forces in VASP (40 atoms): 460 s on 32 vCPUs (Intel Xeon).", "LDA levels on a fine mesh in VASP (40 atoms): 506 s on 32 vCPUs (AMD EPYC).", "HSE06 single point in VASP, 3 runs (20 to 40 atoms): 371 to 797 s each on 32 vCPUs (AMD EPYC, Intel Xeon).", "dielectric-dependent hybrid single point in VASP (40 atoms): 771 s on 32 vCPUs (Intel Xeon).", "PBEsol relaxation in VASP, 4 runs (20 atoms): 103 to 316 s each on 16 vCPUs (AMD EPYC, Intel Xeon).", "PBEsol forces on displaced atoms in VASP, 4 runs (20 atoms): 582 to 1,289 s each on 16 vCPUs (AMD EPYC).", "r²SCAN+rVV10 relaxation in VASP, 3 runs (20 atoms): 293 to 1,237 s each on 16 vCPUs (AMD EPYC).", "PBEsol permittivity and Born charges by perturbation theory in VASP, 2 runs (20 atoms): 872 to 1,308 s each on 16 vCPUs (AMD EPYC).", "r²SCAN+rVV10 forces on displaced atoms in VASP, 6 runs (20 atoms): 498 to 1,066 s each on 16 vCPUs (AMD EPYC, Intel Xeon).", "LDA relaxation in VASP, 2 runs (20 atoms): 141 to 856 s each on 16 vCPUs (AMD EPYC).", "LDA forces on displaced atoms in VASP, 4 runs (20 atoms): 135 to 623 s each on 16 vCPUs (AMD EPYC).", "PBEsol levels on a fine mesh in VASP, 2 runs (20 atoms): 107 to 176 s each on 16 vCPUs (AMD EPYC, Intel Xeon)."]}